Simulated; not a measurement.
{"formula": "GdAuO3", "space_group": "Pbcm", "property": "effective masses", "method": {"name": "r²SCAN without spin–orbit coupling or phonons, as the bare bands' conductivity masses, averaged over each edge's carriers at 300 K", "program": "The DFT code and BoltzTraP2 26.3.1", "known_error": "We have no test on magnets, whose masses depend strongly on the functional."}, "notes": ["A carrier's mass is the harmonic mean over directions.", "The distance to the next band is the least at one k-point, among the states within 0.1 eV of the edge.", "Spin–orbit coupling on its heavy atoms can change the masses markedly.", "The moments are held in their order, which a real crystal may have lost at 300 K. Another order, even of nearly the same energy, can halve or double a heavy mass.", "The remaining notes are on the crystal's structure and ground state.", "The gap in r²SCAN is typically 20 to 30% too narrow, by our tests.", "r²SCAN can choose the wrong magnetic order, or give one to a crystal that really has none."], "values": {"electron_mass_mₑ": 2.8, "electron_masses_by_direction_mₑ": {"along c": 1.2, "along b": 6.5, "along a": 8.9}, "electron_density_of_states_mass_mₑ": 8.0, "effective_density_of_conduction_states_at_300_K_per_cm3": 5.7e+20, "distance_to_the_next_conduction_band_of_its_spin_eV": 0.0, "hole_mass_mₑ": 1.8, "hole_masses_by_direction_mₑ": {"along b": 1.2, "along c": 1.4, "along a": 11}, "hole_density_of_states_mass_mₑ": 3.9, "effective_density_of_valence_states_at_300_K_per_cm3": 1.9e+20, "distance_to_the_next_valence_band_of_its_spin_eV": 0.0}, "structure": {"cell": {"a": 3.857, "b": 12.796, "c": 5.58}, "sites": [["Gd", "4d", 0.236, 0.0781, 0.25], ["Au", "4d", 0.4404, 0.8303, 0.25], ["O", "4c", 0.3013, 0.25, 0], ["O", "8e", 0.244, 0.5767, 0.5015]], "relaxed_in": "r²SCAN", "starting_structure": "a guess, made by putting other elements into another crystal's structure, and relaxing or resizing it with learned potentials"}, "ground_state": {"method": "r²SCAN", "program": "dft", "energy_above_hull_meV_per_atom": 0, "magnetic_order": "antiferromagnetic"}, "notes_on_the_results": {"notes": ["The magnetic cell is twice as large as the crystal's primitive cell. That folds the bands, so the next band can be the same one, brought from another wavevector."]}, "run_times": {"this_property": ["r²SCAN single point with band energies, 11 runs (40 atoms, 96 k-points, spin-polarised): from 45 s (bands at 2 k-points) to 4.8 min (bands at 160 k-points) on 16 vCPUs, summing to 33 min.", "BoltzTraP2, band interpolation and Boltzmann transport (40 atoms, 34 bands, 662 irreducible k-points): 28 s on 4 vCPUs (AMD EPYC).", "Together these used 8.9 vCPU-hours."]}}